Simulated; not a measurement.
{"material": "P-3m1 CaZn₂As₂(10-11) on P-62m SrP(10-10)", "family": "junctions of semiconductors and insulators", "design": {"substrate": "SrP", "film": "CaZn2As2", "fit": 1}, "method": "One abrupt interface between two stoichiometric slabs in vacuum, at 0 K, with the film strained to the substrate. Indices are on the axes of each space group's standard setting. Each crystal was relaxed beforehand in r²SCAN+rVV10 in VASP. The learned potential PET-MAD ranked its faces and endings, and with D3 chose the arrangement, and but for magnetic metals and some other magnets set the film's thinning and inner displacements and each slab's far face, which DFT holds as they are. r²SCAN+rVV10 in our DFT code (PAW, 480 eV, dipole correction) relaxed up to 6 Å on each side of the interface, and the same atoms of each slab alone, for up to three pairs of endings. The values are those of the pair with the highest work of separation less the cost of its two cuts, which is the potential's less what the bare slabs gain in DFT. Band edges are those of the unstrained bulk crystals in HSE06, plus any spin–orbit shift from r²SCAN in VASP, lined up by the atoms' potentials in each slab's middle, and followed to the interface along any field there.", "check_against_measurements": {"summary": "The valence offsets were compared with published measurements on 103 pairs, whatever face was measured, and the conduction offsets on 40, many of them derived from measured gaps. They were 0.91 and 0.93 eV off (root mean square). Half of the valence offsets were within 0.38 eV, but 19 missed by over 1 eV, and the worst by 3.9 eV. Sorted afterwards, those with a face that is said to be made neutral by a partly filled plane, or with a warning of a field, did no better than predicting no change, and those with a gap of over 6 eV were about 1.2 eV off. The work and the dipole are unchecked. About a fifth of the library was added after this comparison: most of its magnets, ordered alloys and semimetals, every crystal of over 24 atoms, and those with Pr, Nd or a noble gas.", "properties": {"valence offset": {"bar": "missed, with a mean error in a change of 0.92 eV, against a bar of 0.35 and 1.76 for predicting no change", "least_change_taken_as_resolved": "0.95 eV"}, "conduction offset": {"bar": "missed, with a mean error in a change of 0.70 eV, against a bar of 0.35 and 1.42 for predicting no change", "least_change_taken_as_resolved": "0.95 eV"}}}, "warnings": ["Nothing tests how far the two crystals would react in time, or whether this interface could be grown. Other faces, endings or oxygen contents can give very different values."], "caution": "Some of these results are doubtful; see the notes after them.", "substrate": {"formula": "SrP", "space_group": "P-62m", "lattice_lengths_A": [8.055, 8.055, 6.027], "face": "(10-10)", "cells_in_the_ending": 1, "outer_planes_before_relaxing": "SrP₂, Sr at 0.4 Å, Sr₂P₂ at 2.5 Å", "on_the_relaxed_bare_face": "each element's outermost atom lies at a depth of 0.0 Å for Sr and 0.2 Å for P", "hse06_gap_eV": 1.14, "r2scan_rvv10_gap_without_spin_orbit_coupling_eV": 0.73, "spin_orbit_coupling_included": true, "bare_ionisation_energy_eV": 3.2, "bare_electron_affinity_eV": 2.06}, "film": {"formula": "CaZn2As2", "space_group": "P-3m1", "lattice_lengths_A": [4.134, 4.134, 6.963], "face": "(10-11)", "cells_in_the_ending": 1, "outer_planes_before_relaxing": "Zn, CaAs at 0.8 Å, As at 1.2 Å, Zn at 1.9 Å", "on_the_relaxed_bare_face": "each element's outermost atom lies at a depth of 0.0 Å for Zn, 0.1 Å for As and 0.4 Å for Ca", "note": "The lattice lengths are the unstrained crystal's, and the bare levels the strained film's.", "hse06_gap_eV": 1.21, "r2scan_rvv10_gap_without_spin_orbit_coupling_eV": 0.89, "spin_orbit_coupling_included": true, "bare_ionisation_energy_eV": 4.05, "bare_electron_affinity_eV": 2.84}, "fit": "3 cells of CaZn₂As₂(10-11) on 2 of SrP(10-10), with [1-10-1] along [1-213], in 97.1 Å² and 201 atoms; the film is strained by +2.9% and −2.8% in the plane and −0.1% along its normal", "values": {"valence_offset_eV": 0.05, "conduction_offset_eV": 0.13, "work_of_separation_J_per_m2": 1.12, "shortest_distance_across_A": 2.83, "interface_dipole_eV": 0.91, "alignment": "between types I and II, as the two valence edges are nearly level"}, "standard_errors": {}, "definitions": {"valence_offset_eV": "The film's valence edge less the substrate's.", "conduction_offset_eV": "The film's conduction edge less the substrate's.", "work_of_separation_J_per_m2": "The energy to part the interface into two relaxed slabs, with the film still strained.", "shortest_distance_across_A": "The shortest distance between an atom of the substrate and one of the film.", "interface_dipole_eV": "How far joining raises the film's levels against the substrate's, from where a common vacuum level puts them."}, "search": ["the learned potential PET-MAD, with D3's dispersion, relaxed 32 placings, and has a work of separation of 1.14 J/m² for this one", "SrP ends, before relaxing and in one cell of its face, in SrP₂, Sr at 0.4 Å, Sr₂P₂ at 2.5 Å", "CaZn₂As₂ ends, before relaxing and in one cell of its face, in Zn, CaAs at 0.8 Å, As at 1.2 Å, Zn at 1.9 Å"], "other_endings": [], "bonding": "shortest distance across 2.83 Å (Ca–P, the film's atom first); contacts within 1.17 times their covalent radii and 0.7 Å of both atoms' shortest: Ca–P 4.1 per nm² at 2.83–2.99 Å, As–Sr 5.1 per nm² at 3.15–3.51 Å, Zn–Sr 5.1 per nm² at 3.40–3.61 Å, Ca–Sr 1.0 per nm² at 3.58 Å", "structure": {"cell_A": [[6.027, 8.055, 0.0], [-6.027, 8.055, 0.0], [0.0, 0.0, 61.44]], "symbols": "Sr P P Sr Sr Sr P P Sr P P Sr Sr P P Sr Sr Sr P P Sr P P Sr Sr P P Sr Sr Sr P P Sr P P Sr Sr P P Sr Sr Sr P P Sr P P Sr Sr P P Sr Sr Sr P P Sr P P Sr Sr P P Sr Sr Sr P P Sr P P Sr Sr P P Sr Sr Sr P P Sr P P Sr Sr P P Sr Sr Sr P P Sr P P Sr Zn As Ca As Zn Zn As Ca As Zn Zn As Ca As Zn Zn As Ca As Zn Zn As Ca As Zn Zn As Ca As Zn Zn As Ca As Zn Zn As Ca As Zn Zn As Ca As Zn Zn As Ca As Zn Zn As Ca As Zn Zn As Ca As Zn Zn As Ca As Zn Zn As Ca As Zn Zn As Ca As Zn Zn As Ca As Zn Zn As Ca As Zn Zn As Ca As Zn Zn As Ca As Zn Zn As Ca As Zn Zn As Ca As Zn", "substrate_atoms": 96, "positions_from_the_learned_potential_A": [[3.01, 5.83, 6.69], [4.91, 8.03, 6.88], [1.12, 8.03, 6.88], [0.0, 2.64, 6.98], [-0.0, 6.46, 9.16], [-3.01, 9.17, 9.08], [-1.88, 12.08, 9.0], [1.88, 4.03, 9.01], [-0.0, 2.8, 11.22], [-1.15, 8.05, 11.42], [-4.87, 8.05, 11.42], [3.01, 5.48, 11.61], [-3.01, 9.51, 13.56], [-1.15, 12.08, 13.75], [1.15, 4.03, 13.75], [0.0, 6.83, 13.95], [0.0, 2.45, 16.07], [3.01, 5.15, 16.07], [4.14, 8.05, 16.07], [1.89, 8.05, 16.07], [0.0, 6.83, 18.2], [-1.15, 12.08, 18.4], [1.15, 4.03, 18.4], [-3.01, 9.51, 18.59], [3.01, 5.48, 20.54], [4.87, 8.05, 20.73], [1.15, 8.05, 20.73], [0.0, 2.8, 20.93], [-0.0, 6.48, 23.05], [-3.01, 9.18, 23.05], [-1.89, 12.08, 23.05], [1.89, 4.03, 23.05], [0.0, 2.8, 25.18], [-1.15, 8.05, 25.38], [-4.87, 8.05, 25.38], [3.01, 5.48, 25.57], [-3.01, 9.51, 27.51], [-1.15, 12.08, 27.7], [1.15, 4.03, 27.7], [-0.01, 6.82, 27.92], [0.06, 2.43, 29.98], [3.02, 5.19, 29.96], [-1.88, 8.02, 30.09], [-4.14, 8.02, 30.09], [0.07, 6.72, 32.15], [-1.29, 12.08, 32.17], [1.3, 4.02, 32.17], [-3.01, 9.56, 32.62], [-3.01, 5.83, 6.69], [-1.12, 8.03, 6.88], [-4.91, 8.03, 6.88], [0.0, 10.7, 6.98], [-0.0, 14.52, 9.16], [3.01, 9.17, 9.08], [-1.88, 4.02, 9.0], [1.88, 12.08, 9.01], [0.0, 10.86, 11.22], [4.87, 8.05, 11.42], [1.15, 8.05, 11.42], [-3.01, 5.48, 11.61], [3.01, 9.51, 13.56], [-1.15, 4.03, 13.75], [1.15, 12.08, 13.75], [-0.0, 14.88, 13.95], [-0.0, 10.51, 16.07], [-3.01, 5.15, 16.07], [-1.89, 8.05, 16.07], [-4.14, 8.05, 16.07], [-0.0, 14.88, 18.2], [-1.15, 4.03, 18.4], [1.15, 12.08, 18.4], [3.01, 9.51, 18.59], [-3.01, 5.48, 20.54], [-1.15, 8.05, 20.73], [-4.87, 8.05, 20.73], [-0.0, 10.86, 20.93], [-0.0, 14.54, 23.05], [3.01, 9.18, 23.05], [-1.89, 4.03, 23.05], [1.89, 12.08, 23.05], [-0.0, 10.86, 25.18], [4.87, 8.05, 25.38], [1.15, 8.05, 25.38], [-3.01, 5.48, 25.57], [3.01, 9.51, 27.51], [-1.15, 4.03, 27.7], [1.15, 12.08, 27.7], [0.01, 14.88, 27.92], [-0.06, 10.49, 29.98], [-3.01, 5.14, 30.11], [4.15, 8.1, 30.06], [1.88, 8.1, 30.06], [-0.06, 14.78, 32.15], [-0.97, 3.98, 32.29], [0.98, 12.03, 32.29], [3.01, 9.83, 32.43], [-4.97, 6.83, 54.75], [-2.96, 8.15, 54.66], [1.06, 2.25, 54.34], [1.06, 12.51, 54.26], [-2.96, 5.56, 53.3], [-2.96, 8.52, 52.17], [1.06, 1.77, 51.43], [-2.96, 12.04, 51.2], [-2.96, 6.21, 50.93], [-4.97, 7.51, 50.27], [1.06, 2.21, 48.96], [-2.96, 11.55, 48.25], [-2.96, 5.7, 48.02], [-4.96, 7.91, 47.8], [-2.96, 9.19, 47.09], [-2.96, 11.95, 45.78], [-2.96, 5.18, 45.07], [-4.97, 7.39, 44.84], [-2.96, 9.6, 44.62], [1.06, 2.82, 43.91], [-2.96, 5.58, 42.6], [-4.97, 6.86, 41.88], [-2.96, 9.07, 41.66], [1.06, 3.23, 41.44], [1.06, 12.56, 40.72], [-4.97, 7.26, 39.42], [-2.96, 8.54, 38.77], [1.05, 2.78, 38.5], [1.09, 13.01, 38.2], [-2.96, 6.27, 37.39], [-2.96, 9.4, 36.53], [1.11, 2.23, 35.42], [1.01, 12.42, 35.11], [-2.97, 6.58, 34.76], [-4.9, 7.91, 35.16], [-0.95, 6.83, 54.75], [1.06, 8.15, 54.66], [-0.95, 10.31, 54.34], [-0.95, 4.45, 54.26], [1.06, 5.56, 53.3], [1.06, 8.52, 52.17], [-0.95, 9.83, 51.43], [1.06, 12.04, 51.2], [1.06, 6.21, 50.93], [-0.95, 7.51, 50.27], [-0.95, 10.27, 48.96], [1.06, 11.55, 48.25], [1.06, 5.7, 48.02], [-0.95, 7.91, 47.8], [1.06, 9.19, 47.09], [1.06, 11.95, 45.78], [1.06, 5.18, 45.07], [-0.95, 7.39, 44.84], [1.06, 9.6, 44.62], [-0.95, 10.88, 43.91], [1.06, 5.58, 42.6], [-0.95, 6.86, 41.88], [1.06, 9.07, 41.66], [-0.95, 11.28, 41.44], [-0.95, 4.51, 40.72], [-0.95, 7.26, 39.42], [1.05, 8.57, 38.78], [-0.95, 10.84, 38.5], [-0.98, 4.95, 38.2], [1.06, 6.2, 37.6], [1.0, 9.23, 36.43], [-1.01, 10.29, 35.41], [-0.91, 4.35, 35.1], [1.03, 6.68, 35.12], [-1.04, 7.92, 35.16], [3.07, 6.83, 54.75], [5.08, 8.15, 54.66], [3.07, 10.31, 54.34], [3.07, 4.45, 54.26], [-0.95, 13.61, 53.3], [5.08, 8.52, 52.17], [3.07, 9.83, 51.43], [-0.95, 3.99, 51.2], [-0.95, 14.27, 50.93], [3.07, 7.51, 50.27], [3.07, 10.27, 48.96], [-0.95, 3.49, 48.25], [-0.95, 13.76, 48.02], [3.07, 7.91, 47.8], [5.08, 9.19, 47.09], [-0.95, 3.9, 45.78], [-0.95, 13.23, 45.07], [3.07, 7.39, 44.84], [-0.95, 1.54, 44.62], [3.07, 10.88, 43.91], [-0.95, 13.64, 42.6], [3.07, 6.86, 41.88], [5.08, 9.07, 41.66], [3.07, 11.28, 41.44], [3.07, 4.51, 40.72], [3.07, 7.26, 39.42], [5.08, 8.57, 38.78], [3.06, 10.8, 38.51], [3.06, 4.93, 38.23], [-0.96, 14.25, 37.6], [5.12, 9.22, 36.44], [3.06, 10.28, 35.52], [3.05, 4.52, 34.58], [-0.94, 14.73, 35.13], [3.06, 7.89, 35.19]], "relaxed_positions_A": [[3.01, 5.83, 6.69], [4.91, 8.03, 6.88], [1.12, 8.03, 6.88], [0.0, 2.64, 6.98], [-0.0, 6.46, 9.16], [-3.01, 9.17, 9.08], [-1.88, 12.08, 9.0], [1.88, 4.03, 9.01], [0.0, 2.8, 11.22], [-1.15, 8.05, 11.42], [-4.87, 8.05, 11.42], [3.01, 5.48, 11.61], [-3.01, 9.51, 13.56], [-1.15, 12.08, 13.75], [1.15, 4.03, 13.75], [0.0, 6.83, 13.95], [0.0, 2.45, 16.07], [3.01, 5.15, 16.07], [4.14, 8.05, 16.07], [1.89, 8.05, 16.07], [0.0, 6.83, 18.2], [-1.15, 12.08, 18.4], [1.15, 4.03, 18.4], [-3.01, 9.51, 18.59], [3.01, 5.48, 20.54], [4.87, 8.05, 20.73], [1.15, 8.05, 20.73], [0.0, 2.8, 20.93], [0.0, 6.48, 23.05], [-3.01, 9.18, 23.05], [-1.89, 12.08, 23.05], [1.89, 4.03, 23.05], [0.0, 2.8, 25.18], [-1.15, 8.05, 25.38], [-4.87, 8.05, 25.38], [3.01, 5.48, 25.57], [-3.01, 9.51, 27.51], [-1.15, 12.08, 27.7], [1.15, 4.03, 27.7], [-0.01, 6.82, 27.92], [0.06, 2.43, 29.98], [3.02, 5.18, 29.97], [-1.89, 8.02, 30.1], [-4.13, 8.02, 30.1], [0.06, 6.72, 32.13], [-1.27, 12.07, 32.18], [1.29, 4.02, 32.18], [-3.0, 9.56, 32.62], [-3.01, 5.83, 6.69], [-1.12, 8.03, 6.88], [-4.91, 8.03, 6.88], [0.0, 10.7, 6.98], [-0.0, 14.52, 9.16], [3.01, 9.17, 9.08], [-1.88, 4.02, 9.0], [1.88, 12.08, 9.01], [0.0, 10.86, 11.22], [4.87, 8.05, 11.42], [1.15, 8.05, 11.42], [-3.01, 5.48, 11.61], [3.01, 9.51, 13.56], [-1.15, 4.03, 13.75], [1.15, 12.08, 13.75], [0.0, 14.88, 13.95], [0.0, 10.51, 16.07], [-3.01, 5.15, 16.07], [-1.89, 8.05, 16.07], [-4.14, 8.05, 16.07], [0.0, 14.88, 18.2], [-1.15, 4.03, 18.4], [1.15, 12.08, 18.4], [3.01, 9.51, 18.59], [-3.01, 5.48, 20.54], [-1.15, 8.05, 20.73], [-4.87, 8.05, 20.73], [0.0, 10.86, 20.93], [0.0, 14.54, 23.05], [3.01, 9.18, 23.05], [-1.89, 4.03, 23.05], [1.89, 12.08, 23.05], [0.0, 10.86, 25.18], [4.87, 8.05, 25.38], [1.15, 8.05, 25.38], [-3.01, 5.48, 25.57], [3.01, 9.51, 27.51], [-1.15, 4.03, 27.7], [1.15, 12.08, 27.7], [0.01, 14.88, 27.92], [-0.05, 10.48, 29.98], [-3.01, 5.12, 30.1], [4.14, 8.09, 30.07], [1.89, 8.09, 30.06], [-0.05, 14.77, 32.13], [-0.97, 3.96, 32.31], [0.99, 12.01, 32.31], [3.01, 9.83, 32.42], [-4.98, 6.84, 54.77], [-2.97, 8.16, 54.68], [1.04, 2.27, 54.36], [1.05, 12.52, 54.28], [-2.97, 5.57, 53.32], [-2.97, 8.54, 52.19], [1.05, 1.79, 51.44], [-2.97, 12.06, 51.22], [-2.97, 6.23, 50.95], [-4.98, 7.53, 50.29], [1.04, 2.23, 48.98], [-2.97, 11.56, 48.27], [-2.97, 5.72, 48.04], [-4.98, 7.93, 47.82], [-2.97, 9.21, 47.11], [-2.97, 11.97, 45.8], [-2.97, 5.19, 45.08], [-4.98, 7.41, 44.86], [-2.97, 9.62, 44.64], [1.05, 2.84, 43.92], [-2.97, 5.6, 42.62], [-4.98, 6.88, 41.9], [-2.97, 9.09, 41.68], [1.05, 3.24, 41.46], [1.05, 12.58, 40.74], [-4.98, 7.28, 39.44], [-2.97, 8.56, 38.77], [1.04, 2.79, 38.51], [1.08, 13.02, 38.22], [-2.97, 6.28, 37.42], [-2.97, 9.36, 36.5], [1.09, 2.23, 35.42], [1.02, 12.42, 35.12], [-2.97, 6.58, 34.8], [-4.92, 7.91, 35.15], [-0.96, 6.84, 54.77], [1.05, 8.16, 54.68], [-0.96, 10.33, 54.36], [-0.96, 4.47, 54.28], [1.05, 5.57, 53.32], [1.05, 8.54, 52.19], [-0.96, 9.84, 51.44], [1.05, 12.06, 51.22], [1.05, 6.23, 50.95], [-0.96, 7.53, 50.29], [-0.96, 10.29, 48.98], [1.05, 11.56, 48.27], [1.05, 5.72, 48.04], [-0.96, 7.93, 47.82], [1.05, 9.21, 47.11], [1.04, 11.97, 45.8], [1.05, 5.19, 45.08], [-0.96, 7.41, 44.86], [1.05, 9.62, 44.64], [-0.96, 10.89, 43.92], [1.04, 5.6, 42.62], [-0.96, 6.88, 41.9], [1.05, 9.09, 41.68], [-0.96, 11.3, 41.46], [-0.96, 4.52, 40.74], [-0.96, 7.28, 39.44], [1.04, 8.59, 38.79], [-0.96, 10.85, 38.51], [-0.99, 4.97, 38.22], [1.05, 6.21, 37.62], [0.99, 9.2, 36.43], [-1.01, 10.29, 35.41], [-0.93, 4.36, 35.11], [1.03, 6.66, 35.14], [-1.03, 7.92, 35.15], [3.06, 6.84, 54.77], [5.06, 8.16, 54.68], [3.05, 10.33, 54.36], [3.05, 4.47, 54.28], [-0.96, 13.63, 53.32], [5.06, 8.54, 52.19], [3.05, 9.84, 51.44], [-0.96, 4.01, 51.22], [-0.96, 14.28, 50.95], [3.06, 7.53, 50.29], [3.05, 10.29, 48.98], [-0.96, 3.51, 48.27], [-0.96, 13.78, 48.04], [3.06, 7.93, 47.82], [5.07, 9.21, 47.11], [-0.96, 3.91, 45.8], [-0.96, 13.25, 45.08], [3.06, 7.41, 44.86], [-0.96, 1.56, 44.64], [3.06, 10.89, 43.92], [-0.96, 13.65, 42.62], [3.06, 6.88, 41.9], [5.07, 9.09, 41.68], [3.06, 11.3, 41.46], [3.06, 4.52, 40.74], [3.05, 7.28, 39.44], [5.07, 8.58, 38.79], [3.06, 10.81, 38.53], [3.06, 4.95, 38.26], [-0.96, 14.26, 37.62], [5.11, 9.2, 36.43], [3.05, 10.28, 35.55], [3.04, 4.52, 34.55], [-0.95, 14.71, 35.15], [3.05, 7.89, 35.21]], "largest_force_eV_per_A": 0.078}, "notes_on_the_results": {"warnings": ["Alone, the slab of SrP has states deep in its gap, as a face that isn't fully reconstructed does. Its bare levels, the dipole and the work may therefore be far from a real surface's, and so may the line-up where the crystals hardly bond."]}, "run_times": ["structure search with the learned potential PET-MAD and D3 (201 atoms): 294 s on 16 vCPUs (AMD EPYC).", "r²SCAN+rVV10 potentials and edges of a bulk crystal in our DFT code, 2 runs (5 to 12 atoms): 7 to 8 s each on 16 vCPUs (AMD EPYC, Intel Xeon).", "HSE06 band edges of a bulk crystal in our DFT code, 2 runs (5 to 12 atoms): 12 to 15 s each on 16 vCPUs (AMD EPYC, Intel Xeon).", "r²SCAN+rVV10 relaxation of a slab in our DFT code, 3 runs (96 to 201 atoms): 103 to 656 s each on 16 vCPUs (Intel Xeon).", "r²SCAN+rVV10 single point of a slab in our DFT code, 3 runs (96 to 201 atoms): 41 to 310 s each on 16 vCPUs (Intel Xeon)."]}